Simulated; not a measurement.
{"series": "Wet etching by OH⁻, with 3 further water molecules: Si–N(SiH₃)₂, with NH₂ or F on the centre", "what_changes": "the number of F groups on the centre", "about": "These values are gathered from the members' own records, and the series may have further members that aren't given here. A pair of members is compared in the methods that have both. The methods disagree on it if two put it in opposite orders, each by more than any stated margin, and it's otherwise too close to tell if one is within that margin. Signs are counted likewise. A percentage is null where the mean size is within the margin. Agreement between methods doesn't show that they're right.", "quantities": [{"quantity": "the free-energy barrier at 25 °C, in kJ/mol, as the largest rise from the separate reactants, their complex or an intermediate", "methods_and_checks": ["Each cluster is a free molecule, whose name gives the bond that breaks after a dash, or as atoms 1 and 2 of its SMILES, and one step's rate isn't a film's etch rate. The functionals' values are def2-TZVPD single points by PySCF 2.15.1, in SMD water unless another continuum is named, on B3LYP-D4's structures, which a learned potential proposed, and with B3LYP-D4's vibrations. Any CCSD(T) is Psi4 1.11's DLPNO, with MP2's correction to the basis limit and ωB97M-V's solvation. The separate reactants are the cluster alone, and the etchant with its waters, each at 1 mol/L but for water, which is pure. Every method's barrier is along the path whose top is the lowest found by ωB97M-V, though it may start from a minimum beside that path, and every method's highest free energy is on that same path, which needn't be the lowest by the other methods. These calculations missed their check against measurements. ωB97M-V's barriers are 13 kJ/mol (17%) off on average for molecules in water, and order 49 of 53 clearly different pairs rightly, but its differences are about as far off as the measured ones are large. Against films' etch rates it's 27 kJ/mol (30%) off for Si, Ge and their compounds, and 44 (54%) too low for metals' oxides. It orders only 24 of 35 clear pairs of films rightly, and wrongly makes nitride faster than silica in dilute HF, and Ge slower than Si in H₂O₂.", "Water's own path also runs in such a bath, so a barrier above water's doesn't mean that this etchant slows the step."]}, {"quantity": "the path's highest free energy above the separate reactants at 25 °C, in kJ/mol", "methods_and_checks": ["Each cluster is a free molecule, whose name gives the bond that breaks after a dash, or as atoms 1 and 2 of its SMILES, and one step's rate isn't a film's etch rate. The functionals' values are def2-TZVPD single points by PySCF 2.15.1, in SMD water unless another continuum is named, on B3LYP-D4's structures, which a learned potential proposed, and with B3LYP-D4's vibrations. Any CCSD(T) is Psi4 1.11's DLPNO, with MP2's correction to the basis limit and ωB97M-V's solvation. The separate reactants are the cluster alone, and the etchant with its waters, each at 1 mol/L but for water, which is pure. Every method's barrier is along the path whose top is the lowest found by ωB97M-V, though it may start from a minimum beside that path, and every method's highest free energy is on that same path, which needn't be the lowest by the other methods. These calculations missed their check against measurements. ωB97M-V's barriers are 13 kJ/mol (17%) off on average for molecules in water, and order 49 of 53 clearly different pairs rightly, but its differences are about as far off as the measured ones are large. Against films' etch rates it's 27 kJ/mol (30%) off for Si, Ge and their compounds, and 44 (54%) too low for metals' oxides. It orders only 24 of 35 clear pairs of films rightly, and wrongly makes nitride faster than silica in dilute HF, and Ge slower than Si in H₂O₂.", "Water's own path also runs in such a bath, so a barrier above water's doesn't mean that this etchant slows the step."], "members": [{"member": "Si(NH₂)₃–N(SiH₃)₂", "ωB97M-V": 60.8, "PBE0-D3(BJ)": 64.4, "r²SCAN-D4": 58.4, "LC-ωPBE-D3(BJ)": 67.1, "CCSD(T)": 66.4, "ωB97M-V in C-PCM": 64.2}, {"member": "Si(NH₂)₂F–N(SiH₃)₂", "ωB97M-V": 49.7, "PBE0-D3(BJ)": 53.9, "r²SCAN-D4": 47.5, "LC-ωPBE-D3(BJ)": 56.1, "ωB97M-V in C-PCM": 48.9}, {"member": "Si(NH₂)F₂–N(SiH₃)₂", "ωB97M-V": 45.1, "PBE0-D3(BJ)": 49.9, "r²SCAN-D4": 43.2, "LC-ωPBE-D3(BJ)": 50.8, "ωB97M-V in C-PCM": 47.7}, {"member": "SiF₃–N(SiH₃)₂", "ωB97M-V": 33.8, "PBE0-D3(BJ)": 35.5, "r²SCAN-D4": 31.9, "LC-ωPBE-D3(BJ)": 36.1, "CCSD(T)": 37.8, "ωB97M-V in C-PCM": 42.4}], "agreement": {"margin": 4.0, "all methods": {"on_each_member's_sign": {"agree": 4, "disagree": 0}, "on_each_pair's_order": {"agree": 5, "disagree": 0, "too_close_to_tell": 1}}, "PBE0-D3(BJ) against ωB97M-V": {"on_each_member's_sign": {"agree": 4, "disagree": 0}, "on_each_pair's_order": {"agree": 5, "disagree": 0, "too_close_to_tell": 1}, "mean_difference": 3.58, "mean_absolute_difference_as_percent_of_the_mean_size": 7.6, "mean_absolute_difference_in_changes_between_members_as_percent_of_their_mean_size": 11.6}, "r²SCAN-D4 against ωB97M-V": {"on_each_member's_sign": {"agree": 4, "disagree": 0}, "on_each_pair's_order": {"agree": 6, "disagree": 0}, "mean_difference": -2.1, "mean_absolute_difference_as_percent_of_the_mean_size": 4.4, "mean_absolute_difference_in_changes_between_members_as_percent_of_their_mean_size": 2.1}, "LC-ωPBE-D3(BJ) against ωB97M-V": {"on_each_member's_sign": {"agree": 4, "disagree": 0}, "on_each_pair's_order": {"agree": 6, "disagree": 0}, "mean_difference": 5.17, "mean_absolute_difference_as_percent_of_the_mean_size": 10.9, "mean_absolute_difference_in_changes_between_members_as_percent_of_their_mean_size": 15.1}, "ωB97M-V in C-PCM against ωB97M-V": {"on_each_member's_sign": {"agree": 4, "disagree": 0}, "on_each_pair's_order": {"agree": 5, "disagree": 0, "too_close_to_tell": 1}, "mean_difference": 3.45, "mean_absolute_difference_as_percent_of_the_mean_size": 8.1, "mean_absolute_difference_in_changes_between_members_as_percent_of_their_mean_size": 33.9}, "CCSD(T) against ωB97M-V": {"on_each_member's_sign": {"agree": 2, "disagree": 0}, "on_each_pair's_order": {"agree": 1, "disagree": 0}, "mean_difference": 4.8, "mean_absolute_difference_as_percent_of_the_mean_size": 10.1, "mean_absolute_difference_in_changes_between_members_as_percent_of_their_mean_size": 5.9}}}]}